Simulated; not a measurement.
{"material": "I4₁/amd ZrSiO₄(110) on Fm-3m MgO(100)", "family": "junctions of semiconductors and insulators", "design": {"substrate": "MgO", "film": "ZrSiO4", "fit": 1}, "method": "One abrupt interface between two stoichiometric slabs in vacuum, at 0 K, with the film strained to the substrate. Indices are on the axes of each space group's standard setting. Each crystal was relaxed beforehand in r²SCAN+rVV10 in VASP. The learned potential PET-MAD ranked its faces and endings, and with D3 chose the arrangement, and but for magnetic metals and some other magnets set the film's thinning and inner displacements and each slab's far face, which DFT holds as they are. r²SCAN+rVV10 in our DFT code (PAW, 480 eV, dipole correction) relaxed up to 6 Å on each side of the interface, and the same atoms of each slab alone, for up to three pairs of endings. The values are those of the pair with the highest work of separation less the cost of its two cuts, which is the potential's less what the bare slabs gain in DFT. Band edges are those of the unstrained bulk crystals in HSE06, plus any spin–orbit shift from r²SCAN in VASP, lined up by the atoms' potentials in each slab's middle, and followed to the interface along any field there.", "check_against_measurements": {"summary": "The valence offsets were compared with published measurements on 103 pairs, whatever face was measured, and the conduction offsets on 40, many of them derived from measured gaps. They were 0.91 and 0.93 eV off (root mean square). Half of the valence offsets were within 0.38 eV, but 19 missed by over 1 eV, and the worst by 3.9 eV. Sorted afterwards, those with a face that is said to be made neutral by a partly filled plane, or with a warning of a field, did no better than predicting no change, and those with a gap of over 6 eV were about 1.2 eV off. The work and the dipole are unchecked. About a fifth of the library was added after this comparison: most of its magnets, ordered alloys and semimetals, every crystal of over 24 atoms, and those with Pr, Nd or a noble gas.", "properties": {"valence offset": {"bar": "missed, with a mean error in a change of 0.92 eV, against a bar of 0.35 and 1.76 for predicting no change", "least_change_taken_as_resolved": "0.95 eV"}, "conduction offset": {"bar": "missed, with a mean error in a change of 0.70 eV, against a bar of 0.35 and 1.42 for predicting no change", "least_change_taken_as_resolved": "0.95 eV"}}}, "known_limit": "Our DFT code often warns that a k-mesh, which is shifted off Γ, lacks the crystal's symmetry. For 107 bulk crystals with that warning, the HSE06 gaps were within 0.1 eV of VASP's. Its effect on the slabs is untested.", "warnings": ["Nothing tests how far the two crystals would react in time, or whether this interface could be grown. Other faces, endings or oxygen contents can give very different values."], "substrate": {"formula": "MgO", "space_group": "Fm-3m", "lattice_lengths_A": [4.185, 4.185, 4.185], "face": "(100)", "cells_in_the_ending": 1, "outer_planes_before_relaxing": "MgO, MgO at 2.1 Å", "on_the_relaxed_bare_face": "each element's outermost atom lies at a depth of 0.0 Å for O and 0.0 Å for Mg", "hse06_gap_eV": 6.69, "r2scan_rvv10_gap_without_spin_orbit_coupling_eV": 5.78, "spin_orbit_coupling_included": false, "bare_ionisation_energy_eV": 6.3, "bare_electron_affinity_eV": -0.39}, "film": {"formula": "ZrSiO4", "space_group": "I4_1/amd", "lattice_lengths_A": [6.605, 6.605, 5.99], "face": "(110)", "cells_in_the_ending": 1, "outer_planes_before_relaxing": "O₂, ZrSi at 0.9 Å, O₂ at 1.7 Å, O₂ at 2.3 Å", "on_the_relaxed_bare_face": "each element's outermost atom lies at a depth of 0.0 Å for O, 0.8 Å for Si and 1.0 Å for Zr", "note": "The lattice lengths are the unstrained crystal's, and the bare levels the strained film's.", "hse06_gap_eV": 6.49, "r2scan_rvv10_gap_without_spin_orbit_coupling_eV": 5.27, "spin_orbit_coupling_included": true, "bare_ionisation_energy_eV": 9.25, "bare_electron_affinity_eV": 2.76}, "fit": "2 cells of ZrSiO₄(110) on 6 of MgO(100), with [001] along [011], in 52.5 Å² and 204 atoms; the film is strained by −1.2% and −5.0% in the plane and +4.0% along its normal", "values": {"valence_offset_eV": -1.74, "conduction_offset_eV": -1.94, "work_of_separation_J_per_m2": 0.85, "shortest_distance_across_A": 2.09, "interface_dipole_eV": 1.21, "alignment": "staggered (type II), with the lower conduction edge in ZrSiO₄ and the higher valence edge in MgO"}, "standard_errors": {}, "definitions": {"valence_offset_eV": "The film's valence edge less the substrate's.", "conduction_offset_eV": "The film's conduction edge less the substrate's.", "work_of_separation_J_per_m2": "The energy to part the interface into two relaxed slabs, with the film still strained.", "shortest_distance_across_A": "The shortest distance between an atom of the substrate and one of the film.", "interface_dipole_eV": "How far joining raises the film's levels against the substrate's, from where a common vacuum level puts them."}, "search": ["the learned potential PET-MAD, with D3's dispersion, relaxed 32 placings, and has a work of separation of 1.14 J/m² for this one", "MgO ends, before relaxing and in one cell of its face, in MgO, MgO at 2.1 Å", "ZrSiO₄ ends, before relaxing and in one cell of its face, in O₂, ZrSi at 0.9 Å, O₂ at 1.7 Å, O₂ at 2.3 Å"], "other_endings": [], "bonding": "shortest distance across 2.09 Å (O–Mg, the film's atom first); contacts within 1.17 times their covalent radii and 0.7 Å of both atoms' shortest: O–Mg 7.6 per nm² at 2.09–2.12 Å, Zr–O 1.9 per nm² at 2.19 Å", "structure": {"cell_A": [[5.918, 0.0, 0.0], [0.0, 8.877, 0.0], [0.0, 0.0, 51.2]], "symbols": "Mg O Mg O Mg O Mg O Mg O Mg O Mg O Mg O Mg O Mg O Mg O Mg O Mg O Mg O Mg O Mg O Mg O Mg O Mg O Mg O Mg O Mg O Mg O Mg O Mg O Mg O Mg O Mg O Mg O Mg O Mg O Mg O Mg O Mg O Mg O Mg O Mg O Mg O Mg O Mg O Mg O Mg O Mg O Mg O Mg O Mg O Mg O Mg O Mg O Mg O Mg O Mg O Mg O Mg O O O Zr Si O O O O Zr Si O O O O Zr Si O O O O Zr Si O O O O Zr Si O O O O Zr Si O O O O Zr Si O O O O Zr Si O O O O Zr Si O O O O Zr Si O O O O Zr Si O O O O Zr Si O O O O Zr Si O O O O Zr Si O O O O Zr Si O O O O Zr Si O O", "substrate_atoms": 108, "positions_from_the_learned_potential_A": [[5.92, 8.88, 6.74], [1.48, 1.48, 6.73], [1.48, 1.48, 8.83], [5.92, 8.88, 8.85], [2.96, 2.96, 10.93], [1.48, 1.48, 10.94], [1.48, 1.48, 13.03], [0.0, 2.96, 13.03], [0.0, 0.0, 15.12], [1.48, 1.48, 15.12], [1.48, 1.48, 17.21], [2.96, 0.0, 17.21], [5.91, 8.87, 19.32], [1.48, 1.48, 19.26], [1.48, 1.48, 21.3], [0.02, 0.03, 21.38], [5.86, 8.84, 23.78], [1.48, 1.48, 24.16], [5.92, 2.96, 6.74], [1.48, 4.44, 6.73], [1.48, 4.44, 8.83], [5.92, 2.96, 8.85], [2.96, 5.92, 10.93], [1.48, 4.44, 10.94], [1.48, 4.44, 13.03], [0.0, 5.92, 13.03], [0.0, 2.96, 15.12], [1.48, 4.44, 15.12], [1.48, 4.44, 17.21], [2.96, 2.96, 17.21], [5.91, 2.97, 19.31], [1.48, 4.44, 19.29], [1.5, 4.43, 21.43], [0.03, 2.93, 21.38], [5.9, 2.97, 23.46], [1.45, 4.37, 23.45], [5.92, 5.92, 6.74], [1.48, 7.4, 6.73], [1.48, 7.4, 8.83], [5.92, 5.92, 8.85], [2.96, 8.88, 10.93], [1.48, 7.4, 10.94], [1.48, 7.4, 13.03], [0.0, 8.88, 13.03], [0.0, 5.92, 15.12], [1.48, 7.4, 15.12], [1.48, 7.4, 17.21], [2.96, 5.92, 17.21], [0.0, 5.92, 19.34], [1.48, 7.4, 19.29], [1.47, 7.41, 21.43], [0.0, 5.92, 21.39], [0.03, 5.95, 23.53], [1.51, 7.47, 23.45], [2.96, 8.88, 6.74], [4.44, 1.48, 6.73], [4.44, 1.48, 8.83], [2.96, 8.88, 8.85], [5.92, 2.96, 10.93], [4.44, 1.48, 10.94], [4.44, 1.48, 13.03], [2.96, 2.96, 13.03], [2.96, 0.0, 15.12], [4.44, 1.48, 15.12], [4.44, 1.48, 17.21], [5.92, 8.88, 17.21], [2.97, 8.87, 19.31], [4.44, 1.48, 19.28], [4.44, 1.48, 21.42], [2.94, 0.03, 21.38], [2.99, 8.86, 23.46], [4.44, 1.48, 23.4], [2.96, 2.96, 6.74], [4.44, 4.44, 6.73], [4.44, 4.44, 8.83], [2.96, 2.96, 8.85], [5.92, 5.92, 10.93], [4.44, 4.44, 10.94], [4.44, 4.44, 13.03], [2.96, 5.92, 13.03], [2.96, 2.96, 15.12], [4.44, 4.44, 15.12], [4.44, 4.44, 17.21], [5.92, 2.96, 17.21], [2.97, 2.97, 19.32], [4.44, 4.44, 19.3], [4.43, 4.44, 21.45], [2.94, 2.93, 21.38], [3.02, 3.0, 23.78], [4.48, 4.44, 23.51], [2.96, 5.92, 6.74], [4.44, 7.4, 6.73], [4.44, 7.4, 8.83], [2.96, 5.92, 8.85], [5.92, 8.88, 10.93], [4.44, 7.4, 10.94], [4.44, 7.4, 13.03], [2.96, 8.88, 13.03], [2.96, 5.92, 15.12], [4.44, 7.4, 15.12], [4.44, 7.4, 17.21], [5.92, 5.92, 17.21], [2.96, 5.92, 19.34], [4.44, 7.4, 19.29], [4.45, 7.4, 21.45], [2.96, 5.91, 21.39], [2.93, 5.89, 23.53], [4.4, 7.39, 23.51], [1.68, 8.74, 44.47], [1.29, 3.08, 44.47], [2.97, 3.7, 43.42], [0.01, 3.7, 43.66], [1.99, 7.2, 42.69], [0.98, 4.64, 42.69], [5.5, 6.79, 41.92], [3.39, 5.05, 41.93], [1.48, 5.92, 41.09], [1.48, 1.48, 41.06], [5.51, 5.08, 40.2], [3.38, 6.75, 40.19], [1.9, 4.52, 39.54], [1.06, 7.3, 39.54], [0.0, 3.7, 38.65], [2.96, 3.7, 38.65], [1.9, 2.87, 37.76], [1.07, 0.09, 37.77], [2.55, 6.75, 37.11], [0.42, 5.09, 37.11], [1.48, 1.48, 36.22], [1.48, 5.91, 36.22], [2.54, 5.09, 35.33], [0.42, 6.74, 35.33], [1.9, 0.08, 34.68], [1.07, 2.87, 34.68], [0.0, 8.14, 33.79], [0.0, 3.7, 33.79], [1.9, 7.31, 32.9], [1.07, 4.53, 32.91], [5.5, 6.75, 32.25], [3.38, 5.09, 32.25], [1.48, 5.92, 31.36], [1.48, 1.48, 31.36], [5.5, 5.08, 30.45], [3.39, 6.74, 30.45], [1.91, 4.51, 29.8], [1.05, 7.32, 29.8], [0.03, 3.67, 28.94], [2.96, 3.66, 28.92], [1.9, 2.82, 28.04], [1.06, 0.13, 28.04], [2.46, 6.83, 27.36], [0.51, 5.0, 27.36], [4.44, 5.92, 26.65], [1.48, 5.92, 26.42], [2.76, 5.36, 25.55], [0.21, 6.47, 25.55], [4.64, 4.31, 44.47], [4.25, 7.52, 44.47], [0.01, 8.13, 43.42], [2.96, 8.14, 43.66], [4.95, 2.76, 42.69], [3.94, 0.2, 42.69], [2.54, 2.35, 41.92], [0.43, 0.61, 41.93], [4.44, 1.48, 41.09], [4.44, 5.92, 41.06], [2.55, 0.64, 40.2], [0.42, 2.31, 40.19], [4.86, 0.09, 39.54], [4.02, 2.86, 39.54], [2.96, 8.14, 38.65], [0.0, 8.13, 38.65], [4.86, 7.31, 37.76], [4.03, 4.53, 37.77], [5.5, 2.31, 37.11], [3.38, 0.65, 37.11], [4.44, 5.92, 36.22], [4.44, 1.48, 36.22], [5.5, 0.65, 35.33], [3.38, 2.3, 35.33], [4.86, 4.52, 34.68], [4.02, 7.31, 34.68], [2.96, 3.7, 33.79], [2.96, 8.13, 33.79], [4.86, 2.87, 32.9], [4.03, 0.09, 32.91], [2.55, 2.31, 32.25], [0.42, 0.65, 32.25], [4.44, 1.48, 31.36], [4.44, 5.91, 31.36], [2.54, 0.65, 30.46], [0.43, 2.3, 30.46], [4.84, 0.12, 29.76], [4.04, 2.83, 29.76], [2.94, 8.16, 28.94], [0.01, 8.17, 28.92], [4.86, 7.31, 28.04], [4.02, 4.52, 28.04], [5.54, 2.38, 27.26], [3.35, 0.58, 27.26], [1.48, 1.48, 26.44], [4.44, 1.48, 26.44], [5.55, 0.53, 25.72], [3.33, 2.42, 25.72]], "relaxed_positions_A": [[5.92, 8.88, 6.74], [1.48, 1.48, 6.73], [1.48, 1.48, 8.83], [5.92, 8.88, 8.85], [2.96, 2.96, 10.93], [1.48, 1.48, 10.94], [1.48, 1.48, 13.03], [0.0, 2.96, 13.03], [0.0, 0.0, 15.12], [1.48, 1.48, 15.12], [1.48, 1.48, 17.21], [2.96, 0.0, 17.21], [5.91, 8.87, 19.31], [1.48, 1.48, 19.28], [1.48, 1.48, 21.29], [0.02, 0.03, 21.43], [5.85, 8.84, 23.76], [1.48, 1.48, 24.23], [5.92, 2.96, 6.74], [1.48, 4.44, 6.73], [1.48, 4.44, 8.83], [5.92, 2.96, 8.85], [2.96, 5.92, 10.93], [1.48, 4.44, 10.94], [1.48, 4.44, 13.03], [0.0, 5.92, 13.03], [0.0, 2.96, 15.12], [1.48, 4.44, 15.12], [1.48, 4.44, 17.21], [2.96, 2.96, 17.21], [5.91, 2.97, 19.3], [1.48, 4.44, 19.31], [1.49, 4.42, 21.43], [0.02, 2.93, 21.41], [5.89, 2.98, 23.47], [1.45, 4.38, 23.47], [5.92, 5.92, 6.74], [1.48, 7.4, 6.73], [1.48, 7.4, 8.83], [5.92, 5.92, 8.85], [2.96, 8.88, 10.93], [1.48, 7.4, 10.94], [1.48, 7.4, 13.03], [0.0, 8.88, 13.03], [0.0, 5.92, 15.12], [1.48, 7.4, 15.12], [1.48, 7.4, 17.21], [2.96, 5.92, 17.21], [0.0, 5.92, 19.33], [1.48, 7.4, 19.31], [1.47, 7.41, 21.43], [-0.0, 5.92, 21.42], [0.03, 5.95, 23.53], [1.51, 7.46, 23.47], [2.96, 8.88, 6.74], [4.44, 1.48, 6.73], [4.44, 1.48, 8.83], [2.96, 8.88, 8.85], [5.92, 2.96, 10.93], [4.44, 1.48, 10.94], [4.44, 1.48, 13.03], [2.96, 2.96, 13.03], [2.96, 0.0, 15.12], [4.44, 1.48, 15.12], [4.44, 1.48, 17.21], [5.92, 8.88, 17.21], [2.97, 8.87, 19.3], [4.44, 1.48, 19.31], [4.44, 1.48, 21.43], [2.94, 0.03, 21.41], [2.99, 8.85, 23.47], [4.44, 1.48, 23.44], [2.96, 2.96, 6.74], [4.44, 4.44, 6.73], [4.44, 4.44, 8.83], [2.96, 2.96, 8.85], [5.92, 5.92, 10.93], [4.44, 4.44, 10.94], [4.44, 4.44, 13.03], [2.96, 5.92, 13.03], [2.96, 2.96, 15.12], [4.44, 4.44, 15.12], [4.44, 4.44, 17.21], [5.92, 2.96, 17.21], [2.97, 2.97, 19.31], [4.44, 4.43, 19.32], [4.43, 4.44, 21.44], [2.94, 2.93, 21.43], [3.02, 3.0, 23.76], [4.49, 4.45, 23.57], [2.96, 5.92, 6.74], [4.44, 7.4, 6.73], [4.44, 7.4, 8.83], [2.96, 5.92, 8.85], [5.92, 8.88, 10.93], [4.44, 7.4, 10.94], [4.44, 7.4, 13.03], [2.96, 8.88, 13.03], [2.96, 5.92, 15.12], [4.44, 7.4, 15.12], [4.44, 7.4, 17.21], [5.92, 5.92, 17.21], [2.96, 5.92, 19.33], [4.44, 7.4, 19.32], [4.45, 7.4, 21.44], [2.96, 5.91, 21.42], [2.93, 5.89, 23.53], [4.39, 7.38, 23.57], [1.68, 8.75, 44.46], [1.29, 3.08, 44.45], [2.96, 3.7, 43.41], [0.0, 3.7, 43.65], [1.99, 7.2, 42.67], [0.98, 4.64, 42.68], [5.5, 6.79, 41.91], [3.39, 5.05, 41.92], [1.48, 5.92, 41.08], [1.48, 1.48, 41.05], [5.5, 5.08, 40.18], [3.38, 6.75, 40.18], [1.9, 4.53, 39.52], [1.06, 7.3, 39.52], [0.0, 3.7, 38.64], [2.96, 3.7, 38.64], [1.9, 2.87, 37.75], [1.07, 0.09, 37.75], [2.54, 6.75, 37.09], [0.42, 5.09, 37.09], [1.48, 1.48, 36.21], [1.48, 5.92, 36.21], [2.54, 5.09, 35.32], [0.42, 6.74, 35.32], [1.9, 0.08, 34.67], [1.06, 2.87, 34.67], [0.0, 8.14, 33.78], [0.0, 3.7, 33.78], [1.9, 7.31, 32.89], [1.07, 4.53, 32.89], [5.5, 6.75, 32.23], [3.37, 5.09, 32.23], [1.48, 5.92, 31.35], [1.48, 1.48, 31.35], [5.5, 5.07, 30.46], [3.38, 6.76, 30.46], [1.92, 4.52, 29.81], [1.04, 7.32, 29.81], [0.03, 3.67, 28.92], [2.96, 3.67, 28.91], [1.89, 2.82, 28.06], [1.07, 0.13, 28.06], [2.46, 6.83, 27.37], [0.5, 5.01, 27.37], [4.44, 5.92, 26.61], [1.48, 5.92, 26.43], [2.75, 5.34, 25.57], [0.21, 6.49, 25.57], [4.64, 4.31, 44.46], [4.25, 7.52, 44.45], [0.01, 8.14, 43.41], [2.96, 8.14, 43.65], [4.95, 2.76, 42.67], [3.94, 0.2, 42.68], [2.54, 2.35, 41.91], [0.43, 0.61, 41.92], [4.44, 1.48, 41.08], [4.44, 5.92, 41.05], [2.55, 0.65, 40.18], [0.42, 2.31, 40.18], [4.86, 0.09, 39.52], [4.02, 2.86, 39.52], [2.96, 8.14, 38.64], [0.0, 8.14, 38.64], [4.86, 7.31, 37.75], [4.02, 4.53, 37.75], [5.5, 2.31, 37.09], [3.37, 0.65, 37.09], [4.44, 5.92, 36.21], [4.44, 1.48, 36.21], [5.5, 0.65, 35.32], [3.38, 2.3, 35.32], [4.86, 4.52, 34.67], [4.02, 7.31, 34.67], [2.96, 3.7, 33.78], [2.96, 8.14, 33.78], [4.86, 2.87, 32.89], [4.02, 0.09, 32.89], [2.54, 2.31, 32.23], [0.42, 0.65, 32.23], [4.44, 1.48, 31.35], [4.44, 5.92, 31.35], [2.54, 0.64, 30.47], [0.42, 2.31, 30.47], [4.84, 0.12, 29.77], [4.04, 2.83, 29.77], [2.94, 8.16, 28.92], [0.0, 8.16, 28.91], [4.85, 7.3, 28.06], [4.03, 4.54, 28.06], [5.54, 2.38, 27.27], [3.35, 0.57, 27.26], [1.48, 1.48, 26.42], [4.44, 1.48, 26.43], [5.56, 0.52, 25.75], [3.33, 2.43, 25.75]], "largest_force_eV_per_A": 0.046}, "run_times": ["structure search with the learned potential PET-MAD and D3 (204 atoms): 477 s on 16 vCPUs (AMD EPYC).", "r²SCAN+rVV10 potentials and edges of a bulk crystal in our DFT code, 2 runs (2 to 12 atoms): 5 to 6 s each on 16 vCPUs (AMD EPYC, Intel Xeon).", "HSE06 band edges of a bulk crystal in our DFT code, 2 runs (2 to 12 atoms): 4 to 9 s each on 16 vCPUs (AMD EPYC).", "r²SCAN+rVV10 relaxation of a slab in our DFT code, 3 runs (96 to 204 atoms): 67 to 570 s each on 16 vCPUs (AMD EPYC, Intel Xeon).", "r²SCAN+rVV10 single point of a slab in our DFT code, 3 runs (96 to 204 atoms): 34 to 452 s each on 16 vCPUs (AMD EPYC, Intel Xeon)."]}